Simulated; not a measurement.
{"formula": "CsGdBeF6", "space_group": "P2_1/m", "property": "magnetic ground state among collinear orders", "method": {"name": "r²SCAN", "program": "dft", "known_error": "On compounds whose moments are Gd's in our tests, it told rightly whether a magnet has a net moment or is an antiferromagnet in 74 of 88, and gave a net moment to 14 of the 68 antiferromagnets. Its competing phases and elements may have used any of our builds. Put on one zero, their energies agreed within 0.13 meV per atom in nine of ten, but about one magnetic run in fifty ended in another state."}, "notes": ["The moments are spins alone, and a site's is that within a sphere whose radius is about 0.4 of its atom's shortest bond.", "The gap of a halide in r²SCAN is typically 25 to 35% too narrow, by our tests."], "caution": "Some of these results are doubtful; see the notes after them.", "structure": {"cell": {"a": 6.617, "b": 5.979, "c": 7.582, "beta": 114.88}, "sites": [["Cs", "2e", 0.1048, 0.25, 0.2297], ["Gd", "2e", 0.4031, 0.25, 0.8222], ["Be", "2e", 0.7656, 0.25, 0.5294], ["F", "2e", 0.0096, 0.25, 0.689], ["F", "2e", 0.6106, 0.25, 0.6356], ["F", "4f", 0.275, 0.5409, 0.6017], ["F", "4f", 0.3158, 0.5007, 0.0119]], "relaxed_in": "r²SCAN", "starting_structure": "a guess, made by putting other elements into another crystal's structure, and relaxing or resizing it with learned potentials"}, "values": {"magnetic_order": "ferromagnetic", "kind_of_order_is_decided_in_this_method": false, "net_moment_μB_per_formula_unit": 7.0, "magnetisation_T": 0.6, "site_moments_μB": {"Gd": 6.88}, "list_of_orders": [{"order": "spins opposed in none of the Gd–Gd pairs at 3.87 Å, none at 6.27 Å, all at 6.30 Å and all at 6.62 Å", "energy_meV_per_magnetic_atom": 0.0}, {"order": "spins opposed in none of the Gd–Gd pairs at 3.87 Å, all at 6.27 Å, all at 6.30 Å and none at 6.62 Å", "energy_meV_per_magnetic_atom": 0.0}, {"order": "parallel spins", "energy_meV_per_magnetic_atom": 0}, {"order": "spins opposed in none of the Gd–Gd pairs at 3.87 Å, all at 6.27 Å, none at 6.30 Å and all at 6.62 Å", "energy_meV_per_magnetic_atom": 0.0}, {"order": "spins opposed in all of the Gd–Gd pairs at 3.87 Å, all at 6.27 Å, all at 6.30 Å and none at 6.62 Å", "energy_meV_per_magnetic_atom": 0.1}]}, "ground_state": {"method": "r²SCAN", "program": "dft", "energy_above_hull_meV_per_atom": 0}, "notes_on_the_results": {"notes": ["By their coarse meshes of k-points, the list's energies can be several meV off.", "The lowest orders that were compared lie within 1 meV per magnetic atom of each other, so in this method the crystal would order only below about 10 K, if at all, unless other pairs of spins couple more strongly.", "The magnetic order is undecided, since the lowest states are too close to rank with confidence. One of them has opposed spins and no net moment, and the values are for another.", "This is the lowest state found from ten collinear starts. The list's distances and energies, per Gd, are from rougher runs with fewer k-points, on the structure relaxed from parallel spins. In the rougher runs, an opposed order at +0.1 meV per Gd has a gap in r²SCAN that is 0.06 eV wider than parallel spins'. The list leaves out further states, from +0.1 up."]}}